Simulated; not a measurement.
{"property": "nucleation of a metal on a surface: a small cluster, flat against heaped", "metal": "Au", "atoms": 5, "substrate": "Ir(111)", "series": ["Au clusters on Ir(111), by the number of atoms", "Clusters of 5 atoms on Ir(111), by the metal", "Clusters of 5 Au atoms, by the substrate"], "slab": "The slab was cut from the bulk crystal, and its lowest 32 atoms are held. Its cell has 64 atoms.", "method": "Plane-wave PAW DFT, with a dipole correction, a 3×3 k-mesh and 0.15 eV of Gaussian smearing, from which the energies are extrapolated to none. r²SCAN+rVV10 (cutoff 570 eV) chose the structures. RPBE (420 eV) and PBEsol (420 eV) relaxed those again wherever they give a value, with no wider search. Each of these has its own lattice constant. In the DFT code each final energy had a search for lower electronic states with collinear spins, which doesn't try every magnetic order. There is no spin–orbit, zero-point or thermal term, and no vibrations were calculated. The free atom is in each method's lowest state, which needn't be the real atom's.", "search": "The learned potentials PET-MAD-S v1.6.0 and PET-OMat-S v1.0.0 (with D3) relaxed 200 random, grown and altered starts, and any that split or came within 4.3 Å of its periodic image was dropped. r²SCAN+rVV10 at 450 eV on a 2×2 k-mesh shifted off Γ began to relax 18 of their low structures, and went on with 7, of which 4 had the full settings. A potential also chose some of the relaxations' steps, but every structure here ends on DFT's own forces (at most 0.06 eV/Å, or 0.08 in the other relaxed methods).", "definitions": "A cluster is heaped if an atom sits on top of others, or stands over 1.2 Å above one and clearly further from the slab, so an upright one counts. Any other is called flat, and can be tilted, puckered or even three-dimensional. Either may be a saddle. One under which a bond of the slab has parted counts apart, as reacted. Reactions, alloying and defects weren't searched for. But for their difference, the energies are of the lower of flat and heaped, and a positive binding is a gain.", "known_errors": "This method missed our own marks against measurements. In r²SCAN+rVV10, dimers' binding on metals had a median error of 47% (0.09 eV; always guessing the measured median gives 34%), too strong in 6 of 14, with the right sign in 10 of 11 changes over 0.1 eV. Lone atoms' binding, nearly all on metals, had a median error of 26% (0.53 eV; always guessing the measured median gives 15%), too strong in 21 of 26, with the right sign in 48 of 62 changes over 0.1 eV. Whether the flat cluster of six is the lower gave the observed wetting in 50 of 59 pairs, and wrongly said 'wets' in 9 and 'does not wet' in 0, while guessing that metals alone are wetted gets 50. No nitride, silica or passivated face was among these. A search of twice the effort from another seed, on 25 random pairs of this sort, ended over 0.1 eV lower for 8 of 129 structures and as much higher for 1 (by at most 1.2 eV, or 11% of that one's binding against free atoms). It found 6 forms that the first hadn't, and missed 3. With a denser mesh (and a metal one layer thicker) or a wider sheet, the binding per atom of 12 clusters of four against free atoms moved by at most 0.09 eV (2%). Heaped less flat moved by at most 0.11 eV (10% of its mean size), but for one case whose new search missed the lowest heap, by 2.0 eV.", "doubts": ["Some of these results are doubtful; see the notes after them."], "energies_eV": {"heaped less flat, for the whole cluster (positive if flat is lower)": {"r²SCAN+rVV10": 0.33, "RPBE": 0.08, "PBEsol": 0.32}, "binding per atom, against lone adatoms": {"r²SCAN+rVV10": 0.22, "RPBE": 0.07, "PBEsol": 0.24}, "binding of the last atom, against a lone adatom": {"r²SCAN+rVV10": 0.37, "RPBE": 0.13, "PBEsol": 0.39}, "energy per atom over the bulk metal": {"r²SCAN+rVV10": 0.15, "RPBE": -0.03, "PBEsol": 0.13}, "binding per atom, against free atoms": {"r²SCAN+rVV10": 3.67, "RPBE": 2.48, "PBEsol": 3.6}, "binding against two clusters, of 3 and 2 atoms": {"r²SCAN+rVV10": 0.53, "RPBE": 0.13, "PBEsol": 0.58}}, "agreement_on_the_sign": {"heaped less flat, for the whole cluster (positive if flat is lower)": "all 3 methods agree", "binding per atom, against lone adatoms": "all 3 methods agree"}, "structures_in_r²SCAN+rVV10": {"surface_cell_ang": [[10.84, 0.0], [5.42, 9.39]], "flat": {"shape": "planar", "raised_atoms": 0, "distances_between_neighbours_ang": [2.76, 2.76, 2.8, 2.81, 2.81, 2.88, 2.88], "each_atom's_nearest_in_the_slab_ang": ["Ir 2.72, Ir 2.76, Ir 2.80", "Ir 2.76, Ir 2.85, Ir 2.85", "Ir 2.71, Ir 2.72, Ir 2.76", "Ir 2.71, Ir 2.72, Ir 2.76", "Ir 2.72, Ir 2.76, Ir 2.80"], "heights_over_the_clean_slab's_highest_atom_but_H_ang": [2.26, 2.33, 2.23, 2.23, 2.26], "largest_move_of_a_slab_atom_but_H_ang": 0.07, "bader_charge_e": -0.37, "atoms'_Hirshfeld_moments_muB": [0.0, 0.0, 0.0, 0.0, 0.0], "moment_of_the_cell_muB": 0.0, "work_function_eV": 4.9, "binding_within_the_cluster_lifted_off_and_frozen_eV": 8.87, "binding_of_that_frozen_cluster_to_the_slab_eV": 9.48, "distance_to_its_periodic_image_ang": 5.3, "atoms_from_its_middle_ang": ["Au -0.58 1.96 0.00", "Au 0.89 -0.51 0.07", "Au 2.22 1.90 -0.03", "Au -0.54 -2.87 -0.03", "Au -1.99 -0.48 0.00"], "nearest_slab_atoms_ang": ["Ir 3.56 1.09 -2.24", "Ir 0.83 -3.63 -2.24", "Ir -0.57 3.50 -2.24", "Ir -3.31 -1.26 -2.24", "Ir 2.17 3.48 -2.25", "Ir -1.93 -3.62 -2.24", "Ir -1.97 1.13 -2.24", "Ir 2.20 -1.27 -2.24", "Ir -0.55 -1.27 -2.27", "Ir 0.82 1.11 -2.27"]}, "heaped": {"shape": "three-dimensional", "raised_atoms": 1, "distances_between_neighbours_ang": [2.73, 2.73, 2.73, 2.73, 2.9, 2.91, 2.98, 2.98], "each_atom's_nearest_in_the_slab_ang": ["Ir 4.27", "Ir 2.70, Ir 2.71, Ir 2.81", "Ir 2.70, Ir 2.71, Ir 2.81", "Ir 2.69, Ir 2.72, Ir 2.78", "Ir 2.69, Ir 2.72, Ir 2.78"], "heights_over_the_clean_slab's_highest_atom_but_H_ang": [4.01, 2.25, 2.25, 2.23, 2.23], "largest_move_of_a_slab_atom_but_H_ang": 0.05, "bader_charge_e": -0.31, "atoms'_Hirshfeld_moments_muB": [0.0, 0.0, 0.0, 0.0, 0.0], "moment_of_the_cell_muB": 0.0, "work_function_eV": 4.93, "binding_within_the_cluster_lifted_off_and_frozen_eV": 8.02, "binding_of_that_frozen_cluster_to_the_slab_eV": 10.0, "distance_to_its_periodic_image_ang": 6.9, "atoms_from_its_middle_ang": ["Au -0.01 0.00 1.41", "Au 2.02 0.51 -0.34", "Au 0.56 -2.01 -0.34", "Au -2.01 -0.51 -0.36", "Au -0.56 2.00 -0.36"], "nearest_slab_atoms_ang": ["Ir -3.41 -1.20 -2.56", "Ir -0.67 3.55 -2.56", "Ir 0.70 -3.56 -2.55", "Ir 3.43 1.17 -2.55", "Ir 0.71 1.19 -2.62", "Ir -0.67 -1.21 -2.62", "Ir -2.06 1.19 -2.57", "Ir 2.08 -1.20 -2.57"]}}, "lone_adatom": {"binding_against_the_free_atom_eV": {"r²SCAN+rVV10": 3.45, "RPBE": 2.42, "PBEsol": 3.36}, "in_r²SCAN+rVV10": {"each_atom's_nearest_in_the_slab_ang": ["Ir 2.68, Ir 2.68, Ir 2.68"], "heights_over_the_clean_slab's_highest_atom_but_H_ang": [2.16], "largest_move_of_a_slab_atom_but_H_ang": 0.04, "bader_charge_e": -0.07, "atoms'_Hirshfeld_moments_muB": [0.0], "moment_of_the_cell_muB": 0.0, "work_function_eV": 5.13}}, "free_atom's_unpaired_electrons": {"r²SCAN+rVV10": 1.0, "RPBE": 1.0, "PBEsol": 1.0}, "bulk_metal_cohesive_energy_eV": {"r²SCAN+rVV10": 3.82, "RPBE": 2.46, "PBEsol": 3.73}, "clean_slab_in_r²SCAN+rVV10": {"work_function_eV": 5.57}, "other_runs": "Those of the lone adatom, the clean slab and the other references are in this pair's record of two atoms, and each smaller cluster's in its own.", "notes_on_the_results": {"doubts": ["With 4 Au a learned potential gave a lower structure that came too near its periodic image, such as an endless chain, so a larger cell may hold a lower and longer shape."]}, "run_times": ["search for a cluster's structures on the learned potential PET-MAD-S v1.6.0 (69 atoms): 386 s on 8 vCPUs (AMD EPYC).", "search for a cluster's structures on the learned potential PET-OMat-S v1.0.0 (69 atoms): 136 s on 8 vCPUs (Intel Xeon).", "r²SCAN+rVV10 points of a first look at a cluster (first steps chosen on PET-MAD-S v1.6.0, corrected to them), in the DFT code, 10 runs (69 atoms): 129 to 210 s each on 8 vCPUs (AMD EPYC 9755).", "r²SCAN+rVV10 points of a first look at a cluster (first steps chosen on PET-OMat-S v1.0.0, corrected to them), in the DFT code, 8 runs (69 atoms): 122 to 182 s each on 8 vCPUs (AMD EPYC 9755).", "r²SCAN+rVV10 points that relax a cluster, with the search for lower states (first steps chosen on PET-OMat-S v1.0.0, corrected to them), in the DFT code (69 atoms): 1,958 s on 16 vCPUs (Intel Xeon Platinum 8488C).", "r²SCAN+rVV10 points that relax a cluster, with the search for lower states (first steps chosen on PET-MAD-S v1.6.0, corrected to them), in the DFT code, 3 runs (69 atoms): 594 to 877 s each on 16 vCPUs (AMD EPYC).", "RPBE points that relax a cluster, with the search for lower states (first steps chosen on PET-OMat-S v1.0.0, corrected to them), in the DFT code (69 atoms): 349 s on 16 vCPUs (Intel Xeon).", "PBEsol points that relax a cluster, with the search for lower states (first steps chosen on PET-OMat-S v1.0.0, corrected to them), in the DFT code (69 atoms): 380 s on 16 vCPUs (Intel Xeon).", "r²SCAN+rVV10 single points of a cluster lifted off its slab, with the search for lower states, in the DFT code, 2 runs (5 atoms): 122 to 141 s each on 8 vCPUs (AMD EPYC, AMD EPYC 9755).", "RPBE points that relax a cluster, with the search for lower states (first steps chosen on PET-MAD-S v1.6.0, corrected to them), in the DFT code (69 atoms): 423 s on 16 vCPUs (Intel Xeon 6975P-C).", "PBEsol points that relax a cluster, with the search for lower states (first steps chosen on PET-MAD-S v1.6.0, corrected to them), in the DFT code (69 atoms): 277 s on 16 vCPUs (AMD EPYC)."]}